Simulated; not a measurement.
{"subject": "Diffusion of the N interstitial along the Σ5 (210)[001] symmetric tilt boundary of TiN (rock salt)", "series": ["Interstitials diffusing along the Σ5 (210)[001] symmetric tilt boundary of TiN (rock salt), in which the moving element changes", "Diffusion of the N interstitial along grain boundaries of TiN (rock salt), in which the boundary changes"], "method": "Plane-wave PAW r²SCAN, at a cutoff of 510 eV, with no spin–orbit coupling, zero-point energy, tunnelling or entropy. The periodic cell has 208 sites and one defect, 8.5 Å from its images. Its size is fixed, as are the atoms at its second boundary, 13.3 Å away. The perfect crystal's cell has 128 sites, and meshes that are about as dense. A learned potential proposed the defect's forms and the hops between them, some of several atoms at once, within about 4.5 Å of the boundary. An optimiser of ours then relaxed on r²SCAN's forces the forms that might be lowest, and the forms and saddles of the lowest routes, aiming at 0.03 eV/Å, on 5 k-points and with a Gaussian smearing of 0.25 eV. Those runs had no spin. Hops in which atoms pass from site to site in a ring round the cell were left out. Each relaxed hop was traced from end to end, in steps that move no atom by more than about 1 Å, so a short one may have no points but its ends and its top. No frequencies were calculated. Each energy is a single point on 28 k-points, with a search for lower electronic states, extrapolated from a smearing of 0.15 eV. There the program solves a few k-points and interpolates to the rest, and the search's trials take a coarser mesh. The other methods are such single points on r²SCAN's deciding structures, on 28 k-points, scaled to their own volume of TiN: PBEsol (480 eV, lengths × 0.9931) and RPBE (480 eV, lengths × 1.01). Lengths, charges and moments are r²SCAN's. A route is a chain of hops that carries the defect on without end, at least partly along the named direction, and its migration barrier is its highest point over that defect's lowest form. Of the host's atoms only N was sent from site to site, so forms and routes with antisites weren't sought, though any that turned up count. They could raise or lower the barrier. The clean boundary has the crystal's composition, and a strongly bound defect may mean that a real one doesn't. Each migration barrier counts from the lowest state in its own cell, so where the boundary binds the mover it can have a higher one than the crystal and still carry more.", "known_errors": "In random cases without a gap, a second search, twice as hard and on another potential, changed the easiest direction's value by 0.03 eV on average (2% of the mean value), and by over 0.1 eV in 4 of 32, and the other direction's by 0.02 eV on average (1% of the mean value), and by over 0.1 eV in 3 of 32. In tests, mostly of metals' grain boundaries, a new search in a cell of about twice the area changed the easiest direction's value by 0.15 eV on average (8% of the mean value), and by over 0.1 eV in 7 of 12, and the other direction's by 0.13 eV on average (6% of the mean value), and by over 0.1 eV in 3 of 11. One ordered boundary or interface at 0 K isn't a real one, which is more disordered and has many routes.", "lab_check": "Too few measurements could be compared to pass or fail our migration barriers in conducting compounds. The mean error of r²SCAN was 1.56 eV for 3 loosely measured activation energies of guests in films of TiN (205% of their size, with all of ours too high). Such measurements disagree widely, and a film may have open gaps between its grains.", "clean_boundary": {"method": "r²SCAN", "crystal": "rock salt", "sigma": 5, "disorientation_deg": 36.87, "energy_J_m2": 1.81, "excess_volume_A": 0.96, "work_of_separation_J_m2": 2.73, "roomiest_hole_radius_A": 2.38, "roomiest_hole_radius_in_the_bulk_A": 1.83, "repeat_in_coincidence_cells": 1, "found_by": "A search of 659 trials on interatomic potentials, ranked by the learned PET-MAD, varied the grains' slide, the boundary's number of atoms and its repeat, at the crystal's composition. r²SCAN relaxed the lowest candidates, and this is the lowest of those that ended soundly, or the simplest that ties with it."}, "in_the_perfect_crystal": [{"defect": "the N interstitial", "searched": {"PET-MAD": {"starts": 35, "forms": 3, "paths": 204}, "r²SCAN": {"forms": 3, "paths": 4, "further_tops_looked_at": 3}}, "forms": [{"form": "A", "N_atom_farthest_off_a_site": {"neighbours_A": {"N": [1.34]}, "next_atom_beyond_those_A": 1.93, "Voronoi_volume_A3": 7.8, "from_the_nearest_N_site_A": 0.67, "Bader_charge_e": -1.05}, "over_the_lowest_form_eV": {"r²SCAN": 0.0}}, {"form": "B", "N_atom_farthest_off_a_site": {"neighbours_A": {"N": [1.34]}, "next_atom_beyond_those_A": 1.93, "Voronoi_volume_A3": 7.8, "from_the_nearest_N_site_A": 0.67, "Bader_charge_e": -1.05}, "over_the_lowest_form_eV": {"r²SCAN": 0.0}}, {"form": "C", "N_atom_farthest_off_a_site": {"neighbours_A": {"Ti": [1.86, 1.86, 1.86, 1.87], "N": [2.14, 2.14, 2.14, 2.14]}, "next_atom_beyond_those_A": 3.5, "Voronoi_volume_A3": 6.8, "from_the_nearest_N_site_A": 1.83, "Bader_charge_e": -1.23}, "host_atoms_well_off_their_sites": 1, "over_the_lowest_form_eV": {"r²SCAN": 0.64}}], "main_hops": [{"hop": 1, "between_forms": ["B", "C"], "atoms_that_move_A": [["N", 1.34]], "N_at_the_top": {"neighbours_A": {"N": [1.69, 2.25, 2.25, 2.25], "Ti": [1.87, 1.87, 1.87, 2.16]}, "next_atom_beyond_those_A": 3.2, "Voronoi_volume_A3": 6.9, "Bader_charge_e": -1.08}, "top_over_its_two_ends_eV": {"r²SCAN": [1.24, 0.6]}, "top_over_the_lowest_form_eV": {"r²SCAN": 1.24}}], "lowest_route_in_any_direction": {"hops_in_a_repeat": 2, "repeat_A": 3.0, "highest_hop": 1, "migration_barrier_eV": {"r²SCAN": 1.24, "PBEsol": 1.22, "RPBE": 1.18}}}], "at_the_boundary": [{"defect": "the N interstitial", "searched": {"PET-MAD": {"starts": 77, "forms": 15, "paths": 543}, "r²SCAN": {"forms": 8, "paths": 14, "further_tops_looked_at": 9}}, "forms": [{"form": "A", "N_atom_farthest_off_a_site": {"height_A": 0.23, "neighbours_A": {"Ti": [1.89, 1.93, 2.01]}, "next_atom_beyond_those_A": 2.46, "Voronoi_volume_A3": 13.1, "from_the_nearest_N_site_A": 2.2, "Bader_charge_e": -1.42}, "host_atoms_well_off_their_sites": 1, "over_the_lowest_form_eV": {"r²SCAN": 0.0}}, {"form": "B", "N_atom_farthest_off_a_site": {"height_A": 0.0, "neighbours_A": {"Ti": [2.0, 2.0, 2.18, 2.19], "N": [2.41, 2.41, 2.55, 2.55]}, "next_atom_beyond_those_A": 3.21, "Voronoi_volume_A3": 12.5, "from_the_nearest_N_site_A": 2.16, "Bader_charge_e": -1.43}, "host_atoms_well_off_their_sites": 1, "over_the_lowest_form_eV": {"r²SCAN": 0.03}}, {"form": "C", "N_atom_farthest_off_a_site": {"height_A": 0.47, "neighbours_A": {"N": [1.44]}, "next_atom_beyond_those_A": 2.05, "Voronoi_volume_A3": 12.3, "from_the_nearest_N_site_A": 1.56, "Bader_charge_e": -0.97}, "host_atoms_well_off_their_sites": 1, "over_the_lowest_form_eV": {"r²SCAN": 1.02}}, {"form": "D", "N_atom_farthest_off_a_site": {"height_A": 0.15, "neighbours_A": {"N": [1.39]}, "next_atom_beyond_those_A": 1.88, "Voronoi_volume_A3": 12.3, "from_the_nearest_N_site_A": 1.8, "Bader_charge_e": -0.97}, "host_atoms_well_off_their_sites": 1, "over_the_lowest_form_eV": {"r²SCAN": 1.21}}, {"form": "E", "N_atom_farthest_off_a_site": {"height_A": 0.58, "neighbours_A": {"N": [1.41]}, "next_atom_beyond_those_A": 2.1, "Voronoi_volume_A3": 12.8, "from_the_nearest_N_site_A": 1.26, "Bader_charge_e": -0.93}, "host_atoms_well_off_their_sites": 1, "over_the_lowest_form_eV": {"r²SCAN": 1.62}}, {"form": "F", "N_atom_farthest_off_a_site": {"height_A": 0.58, "neighbours_A": {"N": [1.45]}, "next_atom_beyond_those_A": 1.91, "Voronoi_volume_A3": 11.0, "from_the_nearest_N_site_A": 0.95, "Bader_charge_e": -1.08}, "host_atoms_well_off_their_sites": 1, "over_the_lowest_form_eV": {"r²SCAN": 1.73}}, {"form": "G", "N_atom_farthest_off_a_site": {"height_A": 0.8, "neighbours_A": {"N": [1.34]}, "next_atom_beyond_those_A": 2.02, "Voronoi_volume_A3": 10.8, "from_the_nearest_N_site_A": 1.37, "Bader_charge_e": -0.98}, "host_atoms_well_off_their_sites": 2, "over_the_lowest_form_eV": {"r²SCAN": 1.91}}], "main_hops": [{"hop": 1, "between_forms": ["A", "B"], "atoms_that_move_A": [["N", 1.21]], "N_at_the_top": {"height_A": 0.1, "neighbours_A": {"Ti": [1.79]}, "next_atom_beyond_those_A": 2.37, "Voronoi_volume_A3": 13.4, "Bader_charge_e": -1.39}, "top_over_its_two_ends_eV": {"r²SCAN": [0.27, 0.25]}, "top_over_the_lowest_form_eV": {"r²SCAN": 0.27}}, {"hop": 2, "between_forms": ["A", "A"], "atoms_that_move_A": [["N", 3.09], ["N", 2.69]], "N_at_the_top": {"height_A": 0.61, "neighbours_A": {"Ti": [1.98, 2.01, 2.14], "N": [2.37, 2.41]}, "next_atom_beyond_those_A": 2.7, "Voronoi_volume_A3": 13.6, "Bader_charge_e": -1.47}, "top_over_its_two_ends_eV": {"r²SCAN": [1.95, 1.95]}, "top_over_the_lowest_form_eV": {"r²SCAN": 1.95}}], "lowest_route_along_[001]": {"hops_in_a_repeat": 4, "repeat_A": {"[001]": 4.23, "[1-20]": 0.0}, "highest_hop": 1, "migration_barrier_eV": {"r²SCAN": 0.27, "PBEsol": 0.31, "RPBE": 0.34}}, "lowest_route_along_[1-20]": {"hops_in_a_repeat": 1, "repeat_A": {"[001]": 2.12, "[1-20]": 4.73}, "highest_hop": 2, "migration_barrier_eV": {"r²SCAN": 1.95, "PBEsol": 1.86, "RPBE": 1.74}}}], "result": {"in the perfect crystal": {"migration_barrier_eV": {"r²SCAN": 1.24, "PBEsol": 1.22, "RPBE": 1.18}}, "along [001]": {"migration_barrier_eV": {"r²SCAN": 0.27, "PBEsol": 0.31, "RPBE": 0.34}}, "along [1-20]": {"migration_barrier_eV": {"r²SCAN": 1.95, "PBEsol": 1.86, "RPBE": 1.74}}, "segregation_energy_eV_negative_if_bound": {"r²SCAN": -4.13, "PBEsol": -3.85, "RPBE": -3.63}, "easiest_top_over_the_lowest_state_in_the_perfect_crystal_eV": {"r²SCAN": -3.85, "PBEsol": -3.54, "RPBE": -3.29}, "easiest_direction_less_the_perfect_crystal_eV": {"r²SCAN": -0.96, "PBEsol": -0.91, "RPBE": -0.84}, "agreement": "The methods agree on the sign. In r²SCAN, PBEsol and RPBE the migration barrier is lower along the boundary. They span 0.12 eV, or 12% of the largest.", "with_the_segregation_energy_counted": {"about": "That difference plus the segregation energy is the change in the activation energy of the flux that this defect carries, while it's dilute and in equilibrium with the perfect crystal. A strongly bound one soon fills its sites, and then gains less. Another defect may carry more.", "easiest_direction_less_the_perfect_crystal_eV": {"r²SCAN": -5.09, "PBEsol": -4.76, "RPBE": -4.46}, "agreement": "The methods agree on the sign. In r²SCAN, PBEsol and RPBE that flux has a lower activation energy along the boundary. They span 0.63 eV, or 12% of the largest."}, "log10_rates": {"about": "The common logarithm of (kT/h) exp(−E/kT), per second, with that migration barrier as E. The prefactor is assumed, and entropies and correlation are left out, so it may be off by a few powers of ten. It's for a defect that is already there.", "at_100_C": {"easiest direction": {"r²SCAN": 9.2, "PBEsol": 8.7, "RPBE": 8.3, "spread": 0.9}, "perfect crystal": {"r²SCAN": -3.9, "PBEsol": -3.6, "RPBE": -3.0, "spread": 0.9}}, "at_400_C": {"easiest direction": {"r²SCAN": 11.1, "PBEsol": 10.8, "RPBE": 10.6, "spread": 0.5}, "perfect crystal": {"r²SCAN": 3.9, "PBEsol": 4.0, "RPBE": 4.3, "spread": 0.4}}}}, "structures": {"of": "the N interstitial, at the boundary, relaxed in r²SCAN", "cell_A": [[8.4644, 0.0, 0.0], [0.0, 9.4634, 0.0], [0.0, 0.0, 26.5286]], "boundary_at_z_A": 13.26, "symbols": "Ti Ti Ti Ti Ti Ti Ti Ti N N N N N N N N N N N N N N N N Ti Ti Ti Ti Ti Ti Ti Ti Ti Ti Ti Ti Ti Ti Ti Ti Ti Ti Ti Ti Ti Ti Ti Ti Ti Ti Ti Ti Ti Ti Ti Ti Ti Ti Ti Ti Ti Ti Ti Ti Ti Ti Ti Ti Ti Ti Ti Ti Ti Ti Ti Ti Ti Ti Ti Ti Ti Ti Ti Ti Ti Ti Ti Ti Ti Ti Ti Ti Ti Ti Ti Ti Ti Ti Ti Ti Ti Ti Ti Ti Ti Ti Ti Ti Ti Ti Ti Ti Ti Ti Ti Ti Ti Ti Ti Ti N N N N N N N N N N N N N N N N N N N N N N N N N N N N N N N N N N N N N N N N N N N N N N N N N N N N N N N N N N N N N N N N N N N N N N N N N N N N N N N N N N N N N N N N N", "lowest_form_A": [[2.12, 4.11, 1.01], [0.0, 4.11, 25.52], [6.35, 4.11, 1.01], [4.23, 4.11, 25.52], [4.23, 8.84, 1.01], [2.12, 8.84, 25.52], [8.46, 8.84, 1.01], [6.35, 8.84, 25.52], [0.0, 4.19, 0.98], [2.12, 2.37, 1.88], [0.0, 2.37, 24.65], [2.12, 4.19, 25.55], [4.23, 4.19, 0.98], [6.35, 2.37, 1.88], [4.23, 2.37, 24.65], [6.35, 4.19, 25.55], [2.12, 8.93, 0.98], [4.23, 7.1, 1.88], [2.12, 7.1, 24.65], [4.23, 8.93, 25.55], [6.35, 8.93, 0.98], [8.46, 7.1, 1.88], [6.35, 7.1, 24.65], [8.46, 8.93, 25.55], [0.0, 2.4, 2.03], [2.12, 0.55, 2.76], [2.12, 3.31, 3.81], [-0.0, 1.33, 4.73], [-0.0, 4.17, 5.67], [2.12, 2.29, 6.61], [-0.0, 0.38, 7.55], [-0.0, 3.22, 8.49], [2.09, 1.25, 9.41], [2.13, 4.07, 10.48], [-0.0, 2.25, 11.29], [2.15, 0.52, 12.23], [-0.0, 1.22, 13.98], [2.12, 2.46, 15.36], [-0.0, 4.36, 16.14], [-0.0, 1.46, 17.13], [2.11, 3.45, 18.04], [2.12, 0.58, 18.94], [-0.0, 2.44, 19.93], [2.12, 4.31, 20.88], [2.12, 1.44, 21.8], [0.0, 3.38, 22.72], [-0.0, 0.58, 23.76], [2.12, 2.43, 24.48], [4.23, 2.41, 2.04], [6.35, 0.55, 2.76], [6.34, 3.31, 3.81], [4.23, 1.33, 4.74], [4.23, 4.18, 5.67], [6.34, 2.29, 6.61], [4.23, 0.39, 7.58], [4.23, 3.24, 8.5], [6.37, 1.25, 9.41], [6.33, 4.07, 10.48], [4.23, 2.2, 11.17], [6.31, 0.52, 12.23], [4.23, 0.77, 14.28], [6.35, 2.46, 15.36], [4.23, 4.31, 16.07], [4.23, 1.5, 17.09], [6.35, 3.45, 18.04], [6.34, 0.58, 18.94], [4.23, 2.45, 19.91], [6.34, 4.31, 20.88], [6.34, 1.44, 21.8], [4.23, 3.38, 22.72], [4.23, 0.58, 23.76], [6.35, 2.44, 24.48], [2.12, 7.13, 2.03], [4.23, 5.29, 2.77], [4.23, 8.04, 3.81], [2.12, 6.06, 4.73], [2.11, 8.91, 5.66], [4.23, 7.01, 6.62], [2.1, 5.14, 7.6], [2.12, 7.96, 8.51], [4.23, 6.01, 9.45], [4.23, 8.78, 10.48], [2.03, 6.92, 11.22], [4.23, 5.28, 12.28], [2.1, 5.48, 14.31], [4.23, 7.18, 15.31], [2.08, 9.05, 16.04], [2.13, 6.25, 17.1], [4.23, 8.19, 17.99], [4.23, 5.32, 18.94], [2.12, 7.18, 19.91], [4.23, 9.04, 20.88], [4.23, 6.17, 21.8], [2.12, 8.11, 22.72], [2.12, 5.31, 23.76], [4.23, 7.17, 24.48], [6.35, 7.13, 2.03], [8.46, 5.28, 2.77], [8.46, 8.04, 3.81], [6.34, 6.06, 4.73], [6.35, 8.91, 5.66], [8.46, 7.01, 6.61], [6.36, 5.13, 7.6], [6.34, 7.96, 8.51], [8.46, 5.99, 9.44], [8.46, 8.83, 10.49], [6.43, 6.92, 11.22], [8.46, 4.83, 12.42], [6.36, 5.48, 14.31], [8.46, 7.21, 15.34], [6.38, 9.05, 16.04], [6.34, 6.26, 17.1], [8.46, 8.16, 18.05], [8.46, 5.34, 18.96], [6.35, 7.18, 19.91], [8.46, 9.04, 20.87], [8.46, 6.17, 21.8], [6.34, 8.11, 22.72], [6.35, 5.31, 23.76], [8.46, 7.16, 24.49], [0.0, 0.45, 2.8], [-0.0, 3.29, 3.78], [2.12, 1.37, 4.72], [2.12, 4.2, 5.71], [-0.0, 2.28, 6.61], [2.11, 0.38, 7.52], [2.12, 3.2, 8.52], [-0.0, 1.27, 9.42], [-0.0, 4.12, 10.4], [2.15, 2.2, 11.29], [-0.0, 0.35, 12.2], [2.07, 0.78, 14.23], [-0.0, 2.54, 15.45], [2.11, 4.4, 16.1], [2.12, 1.52, 17.09], [-0.0, 3.42, 18.06], [-0.0, 0.56, 19.02], [2.12, 2.44, 19.92], [0.0, 4.33, 20.83], [-0.0, 1.47, 21.82], [2.12, 3.36, 22.75], [2.12, 0.49, 23.73], [4.23, 0.45, 2.8], [4.23, 3.29, 3.78], [6.35, 1.37, 4.72], [6.35, 4.2, 5.71], [4.23, 2.29, 6.62], [6.35, 0.38, 7.52], [6.35, 3.2, 8.52], [4.23, 1.3, 9.45], [4.23, 4.15, 10.47], [6.31, 2.2, 11.29], [4.23, 0.44, 12.3], [6.39, 0.78, 14.23], [4.23, 2.5, 15.17], [6.35, 4.4, 16.1], [6.34, 1.52, 17.09], [4.23, 3.41, 18.02], [4.23, 0.56, 19.0], [6.35, 2.44, 19.92], [4.23, 4.33, 20.82], [4.23, 1.48, 21.81], [6.35, 3.36, 22.75], [6.35, 0.49, 23.73], [2.12, 5.18, 2.8], [2.12, 8.01, 3.78], [4.23, 6.1, 4.72], [4.23, 8.92, 5.71], [2.11, 7.02, 6.62], [4.23, 5.12, 7.54], [4.23, 7.94, 8.53], [2.11, 6.03, 9.48], [2.12, 8.86, 10.44], [4.23, 6.97, 11.37], [2.12, 5.14, 12.31], [4.23, 5.41, 14.27], [2.11, 7.24, 15.15], [4.23, 9.13, 16.04], [4.23, 6.26, 17.06], [2.11, 8.15, 18.01], [2.12, 5.3, 19.0], [4.23, 7.18, 19.9], [2.12, 9.06, 20.83], [2.12, 6.21, 21.81], [4.23, 8.09, 22.75], [4.23, 5.22, 23.73], [6.35, 5.18, 2.8], [6.35, 8.01, 3.78], [8.46, 6.1, 4.71], [8.46, 8.91, 5.69], [6.35, 7.02, 6.62], [8.46, 5.11, 7.54], [8.46, 7.93, 8.51], [6.35, 6.03, 9.48], [6.34, 8.86, 10.44], [8.46, 6.93, 11.34], [6.34, 5.14, 12.31], [8.46, 5.46, 14.33], [6.35, 7.24, 15.14], [8.46, 9.14, 16.08], [8.46, 6.28, 17.09], [6.35, 8.15, 18.01], [6.34, 5.3, 19.0], [8.46, 7.18, 19.93], [6.35, 9.06, 20.83], [6.35, 6.21, 21.81], [8.46, 8.09, 22.76], [8.46, 5.23, 23.73], [-0.0, 3.0, 13.04]], "top_of_the_easiest_route_A": [[2.12, 4.11, 1.01], [0.0, 4.11, 25.52], [6.35, 4.11, 1.01], [4.23, 4.11, 25.52], [4.23, 8.84, 1.01], [2.12, 8.84, 25.52], [8.46, 8.84, 1.01], [6.35, 8.84, 25.52], [0.0, 4.19, 0.98], [2.12, 2.37, 1.88], [0.0, 2.37, 24.65], [2.12, 4.19, 25.55], [4.23, 4.19, 0.98], [6.35, 2.37, 1.88], [4.23, 2.37, 24.65], [6.35, 4.19, 25.55], [2.12, 8.93, 0.98], [4.23, 7.1, 1.88], [2.12, 7.1, 24.65], [4.23, 8.93, 25.55], [6.35, 8.93, 0.98], [8.46, 7.1, 1.88], [6.35, 7.1, 24.65], [8.46, 8.93, 25.55], [0.0, 2.41, 2.04], [2.12, 0.56, 2.76], [2.13, 3.32, 3.82], [0.01, 1.36, 4.74], [0.01, 4.2, 5.68], [2.14, 2.32, 6.63], [0.02, 0.4, 7.55], [0.02, 3.26, 8.54], [2.09, 1.3, 9.41], [2.17, 4.11, 10.46], [0.1, 2.38, 11.58], [2.17, 0.56, 12.23], [-0.0, 0.86, 14.2], [1.99, 2.46, 15.17], [-0.05, 4.28, 16.09], [-0.01, 1.43, 17.13], [2.09, 3.4, 17.99], [2.1, 0.54, 18.94], [-0.02, 2.41, 19.91], [2.1, 4.28, 20.87], [2.1, 1.42, 21.79], [-0.01, 3.37, 22.71], [-0.01, 0.57, 23.76], [2.11, 2.43, 24.48], [4.24, 2.41, 2.04], [6.35, 0.56, 2.76], [6.36, 3.32, 3.82], [4.24, 1.35, 4.74], [4.25, 4.2, 5.67], [6.37, 2.32, 6.64], [4.26, 0.43, 7.59], [4.27, 3.28, 8.51], [6.44, 1.31, 9.43], [6.37, 4.1, 10.5], [4.26, 2.24, 11.18], [6.34, 0.56, 12.24], [4.21, 0.7, 14.28], [6.32, 2.38, 15.36], [4.19, 4.24, 16.04], [4.16, 1.46, 17.08], [6.31, 3.4, 18.03], [6.31, 0.54, 18.94], [4.21, 2.41, 19.9], [6.33, 4.28, 20.87], [6.33, 1.42, 21.79], [4.22, 3.36, 22.71], [4.23, 0.57, 23.76], [6.34, 2.43, 24.48], [2.12, 7.14, 2.03], [4.24, 5.29, 2.77], [4.24, 8.06, 3.82], [2.13, 6.08, 4.73], [2.13, 8.94, 5.67], [4.25, 7.05, 6.63], [2.13, 5.17, 7.6], [2.14, 8.02, 8.52], [4.26, 6.06, 9.45], [4.26, 8.84, 10.48], [2.1, 6.98, 11.22], [4.24, 5.32, 12.26], [2.07, 5.39, 14.28], [4.2, 7.11, 15.31], [2.08, 9.0, 16.01], [2.09, 6.19, 17.09], [4.21, 8.14, 18.0], [4.2, 5.27, 18.93], [2.09, 7.14, 19.9], [4.21, 9.02, 20.86], [4.22, 6.15, 21.79], [2.11, 8.1, 22.71], [2.11, 5.3, 23.76], [4.23, 7.16, 24.48], [6.35, 7.14, 2.03], [8.47, 5.29, 2.77], [8.47, 8.06, 3.82], [6.36, 6.08, 4.73], [6.37, 8.94, 5.67], [8.48, 7.03, 6.63], [6.38, 5.17, 7.61], [6.37, 8.02, 8.53], [8.49, 6.06, 9.44], [8.48, 8.86, 10.51], [6.42, 6.96, 11.23], [8.52, 5.14, 12.32], [6.35, 5.43, 14.3], [8.44, 7.14, 15.32], [6.33, 8.99, 16.04], [6.31, 6.2, 17.1], [8.44, 8.14, 18.02], [8.44, 5.28, 18.95], [6.33, 7.14, 19.9], [8.45, 9.02, 20.86], [8.45, 6.15, 21.79], [6.34, 8.1, 22.71], [6.34, 5.31, 23.76], [8.46, 7.16, 24.49], [0.01, 0.46, 2.81], [0.01, 3.3, 3.78], [2.13, 1.39, 4.72], [2.13, 4.22, 5.72], [0.02, 2.31, 6.63], [2.14, 0.42, 7.54], [2.14, 3.25, 8.53], [0.03, 1.34, 9.46], [0.04, 4.17, 10.45], [2.21, 2.25, 11.25], [0.01, 0.4, 12.26], [2.1, 0.61, 14.25], [-0.11, 2.44, 15.38], [2.07, 4.34, 16.08], [2.08, 1.48, 17.02], [-0.03, 3.37, 18.03], [-0.03, 0.52, 19.01], [2.09, 2.41, 19.9], [-0.02, 4.3, 20.82], [-0.01, 1.45, 21.81], [2.11, 3.35, 22.74], [2.11, 0.48, 23.73], [4.24, 0.46, 2.81], [4.24, 3.3, 3.79], [6.36, 1.39, 4.73], [6.37, 4.22, 5.72], [4.25, 2.32, 6.62], [6.37, 0.42, 7.54], [6.38, 3.25, 8.54], [4.27, 1.35, 9.46], [4.27, 4.2, 10.47], [6.37, 2.27, 11.36], [4.25, 0.49, 12.29], [6.34, 0.68, 14.25], [4.19, 2.44, 15.14], [6.3, 4.34, 16.08], [6.31, 1.47, 17.08], [4.2, 3.37, 18.0], [4.2, 0.52, 18.98], [6.32, 2.41, 19.91], [4.21, 4.3, 20.81], [4.22, 1.45, 21.8], [6.34, 3.35, 22.74], [6.34, 0.48, 23.72], [2.12, 5.19, 2.81], [2.12, 8.03, 3.78], [4.24, 6.13, 4.73], [4.25, 8.95, 5.71], [2.13, 7.05, 6.63], [4.25, 5.15, 7.55], [4.26, 7.98, 8.53], [2.14, 6.08, 9.48], [2.14, 8.93, 10.45], [4.26, 7.03, 11.37], [2.16, 5.25, 12.27], [4.22, 5.35, 14.26], [2.09, 7.16, 15.15], [4.2, 9.07, 16.06], [4.2, 6.2, 17.05], [2.09, 8.11, 18.0], [2.09, 5.25, 18.99], [4.21, 7.14, 19.9], [2.1, 9.03, 20.82], [2.1, 6.19, 21.8], [4.22, 8.08, 22.74], [4.23, 5.22, 23.72], [6.35, 5.19, 2.81], [6.36, 8.03, 3.78], [8.48, 6.12, 4.72], [8.48, 8.94, 5.7], [6.37, 7.05, 6.63], [8.49, 5.14, 7.55], [8.49, 7.98, 8.53], [6.38, 6.07, 9.48], [6.37, 8.91, 10.46], [8.49, 6.98, 11.38], [6.36, 5.19, 12.31], [8.43, 5.41, 14.31], [6.32, 7.18, 15.15], [8.44, 9.1, 16.04], [8.44, 6.22, 17.07], [6.32, 8.11, 18.0], [6.32, 5.26, 18.99], [8.44, 7.14, 19.91], [6.33, 9.03, 20.82], [6.33, 6.19, 21.8], [8.45, 8.08, 22.75], [8.46, 5.22, 23.73], [0.64, 3.0, 13.17]]}, "run_times": ["search for forms and paths on the learned potential PET-MAD, 3 runs (129 to 209 atoms): 46 to 12,485 s each on 16 vCPUs (AMD EPYC).", "r²SCAN relaxations of forms, paths and saddles in the DFT code, 22 runs (129 to 209 atoms): 230 to 4,072 s each on 8 vCPUs (AMD EPYC, AMD EPYC 9755, Intel Xeon).", "r²SCAN relaxations of forms, paths and saddles in the DFT code, in which at least one calculation stopped for want of memory, 11 runs: 577 to 5,147 s each on 8 vCPUs (AMD EPYC, AMD EPYC 9755, Intel Xeon).", "r²SCAN relaxations of forms, paths and saddles in the DFT code, 11 runs (209 atoms): 388 to 3,448 s each on 16 vCPUs (AMD EPYC 9755, Intel Xeon, Intel Xeon 6975P-C).", "search for forms and paths on the learned potential PET-MAD, 28 runs (129 to 209 atoms): 2 to 4,972 s each on 8 vCPUs (AMD EPYC, Intel Xeon).", "r²SCAN relaxations of forms, paths and saddles in the DFT code, 23 runs (129 to 209 atoms): 13 to 192 s each on one H100.", "force constants on the learned potential PET-MAD, from which DFT's optimiser starts, 8 runs (129 to 209 atoms): 42 to 50 s each on 8 vCPUs (AMD EPYC, AMD EPYC 9755, Intel Xeon).", "r²SCAN single point, with a search for lower electronic states, in the DFT code, 13 runs (129 to 209 atoms): 29 to 59 s each on one H100.", "PBEsol stresses of the perfect crystal, for its lattice, in the DFT code (2 atoms): 5 s on 16 vCPUs (AMD EPYC).", "PBEsol single point, with a search for lower electronic states, in the DFT code, 7 runs (129 to 209 atoms): 19 to 35 s each on one H100.", "RPBE stresses of the perfect crystal, for its lattice, in the DFT code (2 atoms): 5 s on 16 vCPUs (AMD EPYC).", "RPBE single point, with a search for lower electronic states, in the DFT code, 7 runs (129 to 209 atoms): 18 to 34 s each on one H100.", "r²SCAN single point, with a search for lower electronic states, in the DFT code, 2 runs (128 to 208 atoms): 316 to 851 s each on 16 vCPUs (AMD EPYC).", "PBEsol single point, with a search for lower electronic states, in the DFT code, 2 runs (128 to 208 atoms): 151 to 520 s each on 16 vCPUs (AMD EPYC).", "RPBE single point, with a search for lower electronic states, in the DFT code, 2 runs (128 to 208 atoms): 141 to 496 s each on 16 vCPUs (AMD EPYC)."]}